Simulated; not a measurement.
{"material": "P6₃/mmc Ta₂AlC(0001) on Pmc2₁ InGaN₂(100) [wurtzite (11-20)]", "family": "metals on semiconductors and insulators", "design": {"substrate": "InGaN2", "film": "Ta2AlC", "fit": 1}, "method": "One abrupt interface between two stoichiometric slabs in vacuum, at 0 K, with the film strained to the substrate. Indices are on the axes of each space group's standard setting. Each crystal was relaxed beforehand in r²SCAN+rVV10 in VASP. The learned potential PET-MAD ranked its faces and endings, and with D3 chose the arrangement, and but for magnetic metals and some other magnets set the film's thinning and inner displacements and each slab's far face, which DFT holds as they are. r²SCAN+rVV10 in our DFT code (PAW, 480 eV, dipole correction) relaxed up to 6 Å on each side of the interface, and the same atoms of each slab alone, for up to three pairs of endings. The values are those of the pair with the highest work of separation less the cost of its two cuts, which is the potential's less what the bare slabs gain in DFT. Band edges are those of the unstrained bulk crystals in HSE06, plus any spin–orbit shift from r²SCAN in VASP, lined up by the atoms' potentials in each slab's middle, and followed to the interface along any field there.", "check_against_measurements": {"summary": "The barriers were compared with published measurements on 249 pairs, whatever face was measured and with a pair's two barriers related by its measured gap, and were 0.45 eV off for electrons and 0.53 for holes (root mean square), with the largest misses on wide gaps. Their differences between two substrates under one metal beat predicting none, though for electrons only narrowly without the gaps of over 5 eV, but those between two metals on one substrate didn't: they were 0.44 eV off against 0.38, though 70% of those measured at 0.2 eV or more had the right sign. The works were compared with those of 62 pairs, mostly from liquid drops on ceramics or glass and then raised by 28% (the median by which the solid metals' calculated surface energies exceed their liquids' measured surface tensions), and were 0.76 J/m² too high on average, most of all on nitrides, SiC and diamond, and their differences were worse than predicting none (1.04 against 0.54 J/m²). The dipole is unchecked. Where two metals' barriers were calculated to differ by 0.65 eV or more, the measured difference was typically a third of that, so a ranking of metals is the calculation's, and may not hold in real contacts. The 25 electron barriers that were calculated at 0.6 eV or less, with 1.5 eV or more for holes, were 0.5 eV too low on average. About a fifth of the library was added after this comparison: most of its magnets, ordered alloys and semimetals, every crystal of over 24 atoms, and those with Pr, Nd or a noble gas. Eleven electron barriers with those metals, seven of them Cr's, were then 0.77 eV off, or 0.43 without Cr on BN, which was 2.2 eV too low. Three more were stopped unfinished.", "properties": {"electron barrier": {"bar": "missed, with an error in a change of substrate of 0.63 eV, against a bar of 0.40 and 1.31 for predicting no change", "least_change_taken_as_resolved": "0.65 eV"}, "hole barrier": {"bar": "missed, with an error in a change of substrate of 0.80 eV, against a bar of 0.40 and 1.71 for predicting no change", "least_change_taken_as_resolved": "0.8 eV"}}, "failed": {"a barrier's change between two metals on one substrate": "an error of 0.44 eV, against a bar of 0.40 and 0.38 for predicting no change", "work of separation": "an error in a change of 1.04 J/m², against a bar of 0.45 and 0.54 for predicting no change"}}, "known_limit": "Against measurements of liquid metals on crystals with a gap, this method's works of separation did worse than predicting no change. They are those of ideal, clean faces, and can be many times the measured ones, above all on diamond, SiC and nitrides.", "warnings": ["Under this face, InGaN₂'s ordered cell has planes with unlike shares of In and Ga, where a random alloy's are alike. So its bare levels and the values belong to this ordering and ending, and needn't be the alloy's.", "InGaN₂ is a small ordered cell, which stands for a crystal whose mixed atoms are usually disordered. Its gap and band edges may differ from a random one's by a few tenths of an eV.", "Nothing tests how far the two crystals would react in time, or whether this interface could be grown. Other faces, endings or oxygen contents can give very different values."], "caution": "Some of these results are doubtful; see the notes after them.", "substrate": {"formula": "InGaN2", "space_group": "Pmc2_1", "lattice_lengths_A": [3.341, 5.848, 5.45], "face": "(100)", "cells_in_the_ending": 1, "outer_planes_before_relaxing": "In₂N₂, Ga₂N₂ at 1.7 Å", "on_the_relaxed_bare_face": "each element's outermost atom lies at a depth of 0.0 Å for N, 0.1 Å for In and 1.6 Å for Ga", "hse06_gap_eV": 1.59, "r2scan_rvv10_gap_without_spin_orbit_coupling_eV": 0.82, "spin_orbit_coupling_included": true, "bare_ionisation_energy_eV": 5.53, "bare_electron_affinity_eV": 3.94}, "film": {"formula": "Ta2AlC", "space_group": "P6_3/mmc", "lattice_lengths_A": [3.068, 3.068, 13.912], "face": "(0001)", "cells_in_the_ending": 1, "outer_planes_before_relaxing": "Ta, C at 1.3 Å, Ta at 2.5 Å", "on_the_relaxed_bare_face": "each element's outermost atom lies at a depth of 0.0 Å for Ta, 1.2 Å for C and 4.8 Å for Al", "note": "The lattice lengths are the unstrained crystal's, and the bare levels the strained film's.", "bare_work_function_eV": 5.16}, "fit": "4 cells of Ta₂AlC(0001) on 1 of InGaN₂(100), with [1-100] along [001], in 31.9 Å² and 88 atoms; the film is strained by +2.6% and −4.7% in the plane and +1.1% along its normal", "values": {"electron_barrier_eV": -0.27, "hole_barrier_eV": 1.87, "work_of_separation_J_per_m2": 4.03, "shortest_distance_across_A": 2.0, "interface_dipole_eV": 1.49}, "standard_errors": {"electron_barrier_eV": 0.27, "hole_barrier_eV": 0.27, "interface_dipole_eV": 0.27}, "definitions": {"electron_barrier_eV": "The substrate's conduction edge less the Fermi level.", "hole_barrier_eV": "The Fermi level less the substrate's valence edge.", "work_of_separation_J_per_m2": "The energy to part the interface into two relaxed slabs, with the film still strained.", "shortest_distance_across_A": "The shortest distance between an atom of the substrate and one of the film.", "interface_dipole_eV": "How far joining raises the film's levels against the substrate's, from where a common vacuum level puts them.", "standard_errors": "Rough allowances for tied endings, a field in a slab, charge in r²SCAN's bands or a semimetal's gap on the k-mesh. They aren't statistical, and leave out the method's own error."}, "search": ["the learned potential PET-MAD, with D3's dispersion, relaxed 64 placings of 4 pairs of endings, and has a work of separation of 4.02 J/m² for this one", "InGaN₂ ends, before relaxing and in one cell of its face, in In₂N₂, Ga₂N₂ at 1.7 Å", "Ta₂AlC ends, before relaxing and in one cell of its face, in Ta, C at 1.3 Å, Ta at 2.5 Å", "InGaN₂'s indices are on its ordered cell's axes, and its (100) is the (11-20) face of its parent wurtzite"], "other_endings": ["in the same DFT with InGaN₂ ending in Ga₂N₂, In₂N₂ at 1.7 Å, which ranks 0.48 J/m² behind: electron barrier −0.35 eV, hole barrier 1.95 eV, dipole +0.40 eV and work of separation 3.55 J/m², with a bare ionisation energy of 6.71 eV for InGaN₂ and Ta–N nearest across (its joined cell's furthest atom, of N, moved 1.26 Å; less sure, for charge in r²SCAN's own bands, a negative barrier, a rearranged joined cell and the start of a reaction or of mixing)", "in the same DFT with InGaN₂ ending in Ga₂N₂, In₂N₂ at 1.7 Å and Ta₂AlC ending in Al, Ta at 2.2 Å, which ranks 1.01 J/m² behind: electron barrier 0.09 eV, hole barrier 1.50 eV, dipole −0.85 eV and work of separation 3.10 J/m², with a bare ionisation energy of 6.71 eV for InGaN₂, a bare work function of 4.35 eV for Ta₂AlC and Al–N nearest across (its joined cell's furthest atom, of Ga, moved 0.18 Å; less sure, for charge in r²SCAN's own bands)"], "bonding": "shortest distance across 2.00 Å (Ta–N, the film's atom first); contacts within 1.17 times their covalent radii and 0.7 Å of both atoms' shortest: Ta–N 12.6 per nm² at 2.00–2.14 Å", "structure": {"cell_A": [[5.45, 0.0, 0.0], [0.0, 5.848, 0.0], [0.0, 0.0, 50.4]], "symbols": "Ga Ga N N In In N N Ga Ga N N In In N N Ga Ga N N In In N N Ga Ga N N In In N N Ga Ga N N In In N N Ga Ga N N In In N N Ga Ga N N In In N N Al Ta C Ta Al Ta C Ta Al Ta C Ta Al Ta C Ta Al Ta C Ta Al Ta C Ta Al Ta C Ta Al Ta C Ta", "substrate_atoms": 56, "positions_from_the_learned_potential_A": [[2.82, 3.64, 7.59], [0.09, 2.21, 7.59], [4.62, 3.78, 7.27], [1.89, 2.07, 7.27], [5.43, 4.88, 8.9], [2.7, 0.97, 8.91], [2.15, 4.76, 9.01], [4.87, 1.09, 9.01], [2.74, 3.85, 10.68], [0.01, 2.0, 10.68], [4.68, 3.78, 10.63], [1.96, 2.07, 10.63], [0.0, 4.84, 12.32], [2.73, 1.01, 12.32], [2.17, 4.77, 12.32], [4.9, 1.08, 12.32], [2.73, 3.86, 13.99], [0.01, 1.99, 13.99], [4.68, 3.76, 13.99], [1.95, 2.09, 13.99], [0.0, 4.84, 15.66], [2.73, 1.01, 15.66], [2.17, 4.77, 15.66], [4.9, 1.08, 15.66], [2.73, 3.86, 17.33], [0.01, 1.99, 17.33], [4.68, 3.76, 17.33], [1.95, 2.09, 17.33], [0.0, 4.84, 19.0], [2.73, 1.01, 19.0], [2.17, 4.77, 19.0], [4.9, 1.08, 19.0], [2.73, 3.86, 20.67], [0.01, 1.99, 20.67], [4.68, 3.76, 20.67], [1.95, 2.09, 20.67], [0.0, 4.84, 22.34], [2.73, 1.01, 22.34], [2.17, 4.77, 22.34], [4.9, 1.08, 22.34], [2.73, 3.86, 24.01], [0.01, 1.99, 24.01], [4.68, 3.76, 24.01], [1.95, 2.09, 24.01], [5.44, 4.82, 25.68], [2.72, 1.0, 25.67], [2.17, 4.76, 25.71], [4.9, 1.06, 25.65], [2.71, 3.87, 27.37], [0.01, 1.93, 27.34], [4.66, 3.71, 27.4], [1.95, 2.08, 27.39], [5.37, 5.04, 28.93], [3.07, 1.09, 28.94], [2.16, 4.81, 29.05], [0.29, 2.28, 30.21], [2.94, 0.71, 43.13], [2.01, 2.18, 40.9], [1.08, 0.72, 39.63], [2.88, 0.72, 38.35], [1.93, 2.18, 36.11], [2.89, 0.71, 33.86], [1.11, 0.68, 32.56], [1.93, 2.15, 31.38], [2.94, 3.64, 43.13], [2.01, 5.1, 40.9], [1.08, 3.64, 39.63], [2.88, 3.64, 38.35], [1.93, 5.1, 36.11], [2.89, 3.65, 33.85], [1.11, 3.68, 32.59], [2.12, 5.05, 31.04], [0.21, 2.17, 43.13], [4.73, 3.64, 40.9], [3.8, 2.18, 39.63], [0.15, 2.18, 38.35], [4.65, 3.64, 36.11], [0.18, 2.18, 33.91], [3.85, 2.16, 32.63], [4.79, 3.59, 31.42], [0.21, 5.1, 43.13], [4.73, 0.72, 40.9], [3.8, 5.1, 39.63], [0.15, 5.1, 38.35], [4.65, 0.72, 36.11], [0.17, 5.12, 33.87], [3.79, 5.11, 32.6], [4.75, 0.74, 31.32]], "relaxed_positions_A": [[2.82, 3.64, 7.59], [0.09, 2.21, 7.59], [4.62, 3.78, 7.27], [1.89, 2.07, 7.27], [5.43, 4.88, 8.9], [2.7, 0.97, 8.91], [2.15, 4.76, 9.01], [4.87, 1.09, 9.01], [2.74, 3.85, 10.68], [0.01, 2.0, 10.68], [4.68, 3.78, 10.63], [1.96, 2.07, 10.63], [0.0, 4.84, 12.32], [2.73, 1.01, 12.32], [2.17, 4.77, 12.32], [4.9, 1.08, 12.32], [2.73, 3.86, 13.99], [0.01, 1.99, 13.99], [4.68, 3.76, 13.99], [1.95, 2.09, 13.99], [0.0, 4.84, 15.66], [2.73, 1.01, 15.66], [2.17, 4.77, 15.66], [4.9, 1.08, 15.66], [2.73, 3.86, 17.33], [0.01, 1.99, 17.33], [4.68, 3.76, 17.33], [1.95, 2.09, 17.33], [0.0, 4.84, 19.0], [2.73, 1.01, 19.0], [2.17, 4.77, 19.0], [4.9, 1.08, 19.0], [2.73, 3.86, 20.67], [0.01, 1.99, 20.67], [4.68, 3.76, 20.67], [1.95, 2.09, 20.67], [0.0, 4.84, 22.34], [2.73, 1.01, 22.34], [2.17, 4.77, 22.34], [4.9, 1.08, 22.34], [2.73, 3.86, 24.01], [0.01, 1.99, 24.01], [4.68, 3.76, 24.01], [1.95, 2.09, 24.01], [5.43, 4.82, 25.7], [2.72, 1.02, 25.69], [2.16, 4.77, 25.69], [4.89, 1.06, 25.63], [2.68, 3.88, 27.38], [-0.01, 1.92, 27.35], [4.64, 3.71, 27.4], [1.93, 2.09, 27.39], [5.31, 5.04, 28.94], [3.08, 1.15, 28.95], [2.1, 4.86, 29.02], [0.35, 2.17, 30.26], [2.98, 0.66, 43.16], [2.05, 2.13, 40.93], [1.12, 0.66, 39.66], [2.92, 0.66, 38.38], [1.97, 2.13, 36.14], [2.92, 0.65, 33.88], [1.15, 0.62, 32.6], [1.99, 2.11, 31.44], [2.98, 3.58, 43.16], [2.05, 5.05, 40.93], [1.12, 3.59, 39.66], [2.92, 3.59, 38.38], [1.97, 5.05, 36.14], [2.93, 3.6, 33.88], [1.14, 3.63, 32.61], [2.15, 4.99, 31.01], [0.26, 2.12, 43.16], [4.77, 3.59, 40.93], [3.85, 2.13, 39.66], [0.19, 2.13, 38.38], [4.69, 3.59, 36.14], [0.21, 2.12, 33.92], [3.88, 2.11, 32.66], [4.8, 3.54, 31.43], [0.26, 5.05, 43.16], [4.77, 0.66, 40.93], [3.85, 5.05, 39.66], [0.19, 5.05, 38.38], [4.69, 0.66, 36.14], [0.22, 5.05, 33.9], [3.84, 5.05, 32.62], [4.8, 0.67, 31.41]], "largest_force_eV_per_A": 0.05}, "notes_on_the_results": {"warnings": ["The Fermi level has reached r²SCAN's own conduction band, whose carriers hold it back, so the barriers are less sure. The edges are read just behind the relaxed atoms.", "A negative barrier's size isn't reliable, since the edges were corrected after the charge had settled, and the k-mesh misses the band's extremum. It means that there is little or no barrier, and that the other is about the gap.", "The joined cell has rearranged, moving an atom of N in InGaN₂ by 1.9 Å, and another search could end elsewhere.", "The crystals have begun to react or mix, and the values include that. These atoms have lost at least half of their shortest bonds to their own crystal, and are bonded to the other: 1 N of InGaN₂ (from In to Ta)."]}, "run_times": ["structure search with the learned potential PET-MAD and D3 (88 atoms): 222 s on 16 vCPUs (AMD EPYC).", "r²SCAN+rVV10 potentials and edges of a bulk crystal in our DFT code (8 atoms): 4 s on 16 vCPUs (AMD EPYC).", "HSE06 band edges of a bulk crystal in our DFT code (8 atoms): 22 s on 16 vCPUs (AMD EPYC).", "r²SCAN+rVV10 relaxation of a slab in our DFT code, 7 runs (32 to 88 atoms): 32 to 289 s each on 16 vCPUs (AMD EPYC, Intel Xeon).", "r²SCAN+rVV10 single point of a slab in our DFT code, 7 runs (32 to 88 atoms): 18 to 137 s each on 16 vCPUs (AMD EPYC)."]}